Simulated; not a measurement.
{"material": "amorphous Si₅₁Al₃₄Y₁₅ oxide", "family": "silicate, aluminate and oxynitride glasses", "design": {"Al": 34, "Mg": 0, "Sr": 0, "La": 0, "Y": 15, "Sc": 0, "Ta": 0, "Ti": 0, "nitrogen": 0}, "nominal_atomic_percent": {"Si": 18.51, "Al": 12.34, "Y": 5.45, "O": 63.7}, "method": "One small cell of this glass, which a learned potential quenched from the melt. r²SCAN in the DFT code relaxed the atoms without spin, in a cell whose volume the potential had set, and HSE06 was run on the result. A gap lies between a cell's highest filled and lowest empty levels at Γ, so tail and defect states count. The formation energy is from the elements' crystals and O₂ and N₂ molecules, with no correction. The quench is many orders of magnitude faster than any real melt's, and the glass has no hydrogen or pores, so a deposited film may be denser or lighter. This composition may crystallise or unmix when it is really melted.", "check_against_measurements": "None of these values has been checked against measurements.", "atoms_in_the_cell": {"Al": 10, "O": 51, "Si": 15, "Y": 4}, "shows_crystalline_order": false, "formation_energy_ev_per_atom": -3.098, "r2scan_gap_ev": 3.8, "hse06_gap_ev": 4.906, "relaxation": {"converged": true, "steps": 8, "energy_change_ev": -0.123, "largest_force_left_ev_per_angstrom": 0.028}, "structure_from_the_learned_potential": {"cubic_cell_side_angstrom": 10.318, "positions_angstrom": {"Al": [[1.081, 5.494, 2.407], [9.992, 0.365, 5.976], [1.771, 8.57, 1.215], [1.62, 2.52, 3.097], [2.263, 7.597, 6.398], [2.267, 4.801, 5.235], [4.391, 7.186, 8.998], [2.96, 7.721, 3.597], [3.605, 0.698, 2.307], [5.628, 5.677, 3.449]], "O": [[9.446, 2.006, 5.871], [3.488, 7.265, 7.541], [4.103, 0.27, 5.823], [7.475, 2.64, 3.331], [8.497, 2.658, 0.971], [2.493, 8.849, 5.029], [4.579, 5.499, 9.66], [1.22, 4.519, 0.961], [0.171, 9.444, 1.742], [6.277, 5.454, 5.075], [4.611, 2.133, 7.51], [1.888, 10.096, 10.241], [1.787, 7.095, 2.326], [9.725, 9.87, 4.436], [1.699, 4.252, 3.613], [6.31, 0.034, 7.316], [5.243, 1.396, 2.836], [9.625, 5.74, 2.189], [7.755, 0.264, 9.646], [8.345, 4.331, 6.381], [7.063, 5.993, 2.451], [8.52, 8.153, 2.776], [2.973, 9.316, 2.434], [3.906, 10.134, 8.396], [3.604, 8.229, 10.217], [8.376, 0.445, 2.304], [2.261, 6.515, 4.995], [7.341, 5.329, 9.334], [5.728, 4.346, 7.563], [10.233, 2.287, 2.952], [7.66, 2.165, 7.809], [2.489, 1.169, 3.981], [2.184, 3.597, 8.794], [3.686, 4.028, 5.783], [0.75, 7.753, 7.347], [8.891, 7.516, 9.046], [2.699, 2.176, 1.746], [4.415, 0.421, 0.594], [9.89, 3.259, 8.269], [4.444, 6.898, 3.376], [5.166, 4.002, 2.978], [5.81, 2.672, 5.279], [0.283, 5.524, 8.794], [7.663, 6.705, 6.974], [9.105, 10.199, 7.517], [1.389, 0.435, 6.319], [0.748, 7.833, 10.078], [5.638, 3.236, 10.112], [1.079, 4.49, 6.459], [8.725, 6.25, 4.6], [6.112, 7.616, 8.931]], "Si": [[0.198, 7.15, 8.717], [7.705, 5.659, 5.736], [5.853, 2.705, 3.657], [8.443, 6.551, 3.02], [7.444, 6.853, 8.547], [3.47, 9.838, 9.91], [0.947, 4.173, 7.997], [7.678, 0.544, 8.026], [2.574, 0.157, 5.286], [8.844, 2.95, 6.99], [5.836, 4.546, 9.171], [4.947, 3.375, 6.489], [8.736, 2.068, 2.493], [9.349, 9.534, 2.921], [4.759, 0.557, 7.252]], "Y": [[9.421, 4.489, 0.253], [3.199, 3.772, 0.302], [9.961, 9.8, 9.862], [6.449, 1.421, 0.737]]}}, "structure_relaxed_by_dft": {"cubic_cell_side_angstrom": 10.318, "positions_angstrom": {"Al": [[1.079, 5.482, 2.443], [10.019, 0.374, 5.99], [1.829, 8.539, 1.198], [1.636, 2.499, 3.135], [2.222, 7.57, 6.386], [2.266, 4.789, 5.251], [4.343, 7.187, 9.001], [2.97, 7.709, 3.593], [3.598, 0.693, 2.324], [5.619, 5.684, 3.416]], "O": [[9.475, 2.018, 5.882], [3.408, 7.226, 7.57], [4.124, 0.222, 5.826], [7.453, 2.625, 3.235], [8.582, 2.661, 0.956], [2.484, 8.835, 5.024], [4.549, 5.489, 9.664], [1.201, 4.528, 0.974], [0.235, 9.452, 1.766], [6.265, 5.455, 5.038], [4.645, 2.099, 7.505], [1.903, 10.181, 10.223], [1.783, 7.086, 2.317], [9.779, 9.883, 4.441], [1.716, 4.237, 3.626], [6.344, 0.006, 7.339], [5.232, 1.389, 2.84], [9.632, 5.737, 2.205], [7.755, 0.286, 9.661], [8.314, 4.323, 6.366], [7.071, 6.007, 2.441], [8.571, 8.153, 2.79], [2.988, 9.308, 2.418], [3.955, 10.084, 8.398], [3.524, 8.25, 10.233], [8.434, 0.44, 2.277], [2.268, 6.496, 4.977], [7.302, 5.327, 9.316], [5.674, 4.351, 7.552], [10.243, 2.274, 3.001], [7.68, 2.162, 7.809], [2.511, 1.139, 3.998], [2.165, 3.591, 8.8], [3.655, 3.958, 5.793], [0.689, 7.738, 7.304], [8.855, 7.472, 9.058], [2.683, 2.164, 1.757], [4.418, 0.436, 0.587], [9.889, 3.294, 8.267], [4.428, 6.879, 3.293], [5.161, 4.002, 2.974], [5.825, 2.659, 5.268], [0.332, 5.558, 8.843], [7.619, 6.715, 6.954], [9.128, 10.225, 7.54], [1.413, 0.442, 6.346], [0.74, 7.919, 10.024], [5.648, 3.231, 10.102], [1.063, 4.538, 6.476], [8.718, 6.248, 4.602], [6.071, 7.622, 8.917]], "Si": [[0.165, 7.177, 8.696], [7.678, 5.663, 5.72], [5.846, 2.707, 3.645], [8.443, 6.55, 3.029], [7.402, 6.855, 8.531], [3.47, 9.86, 9.905], [0.941, 4.204, 8.006], [7.699, 0.548, 8.042], [2.585, 0.133, 5.306], [8.846, 2.963, 6.987], [5.802, 4.543, 9.156], [4.941, 3.345, 6.478], [8.773, 2.064, 2.48], [9.396, 9.531, 2.933], [4.798, 0.522, 7.249]], "Y": [[9.396, 4.555, 0.265], [3.162, 3.766, 0.305], [10.003, 9.904, 9.944], [6.433, 1.44, 0.762]]}}, "run_times": ["a learned potential's quench at 7 K/ps in LAMMPS, 4 melts to a run, 4 runs (397 to 402 atoms): 3,735 to 4,074 s each on 4 vCPUs (AMD EPYC).", "a learned potential's quench of 6 small cells in LAMMPS (80 atoms): 255 s on 4 vCPUs (AMD EPYC).", "r²SCAN relaxation, 6 runs (77 to 80 atoms): 42 to 76 s each on 16 vCPUs (AMD EPYC, Intel Xeon).", "r²SCAN single point, 6 runs (77 to 80 atoms): 9 to 19 s each on 16 vCPUs (AMD EPYC, Intel Xeon).", "HSE06 single point, 6 runs (77 to 80 atoms): 11 to 30 s each on 16 vCPUs (AMD EPYC, Intel Xeon)."]}